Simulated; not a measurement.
{"formula": "Ba4Ru3OsO12", "space_group": "R-3m", "property": "magnetic ground state among collinear orders", "method": {"name": "r²SCAN", "program": "dft", "known_error": "On oxides and halides that come out as metals without a U in our tests, it told rightly whether a magnet has a net moment or is an antiferromagnet in 25 of 44, and gave moments to 32 of 38 that have no magnetic order. Its competing phases and elements may have used any of our builds. Put on one zero, their energies agreed within 0.13 meV per atom in nine of ten, but about one magnetic run in fifty ended in another state."}, "notes": ["The moments are spins alone, and a site's is that within a sphere whose radius is about 0.4 of its atom's shortest bond. That holds only a third to three quarters of a 4d or 5d ion's spin.", "A label such as Ru2 counts that element's sites, in the structure's order.", "The values with spin–orbit coupling rest on a further run, with no atom moved and the spins started along c. All the others leave it out.", "Without a U, r²SCAN can turn an insulating oxide or halide with moments into a metal.", "The magnetic orders were compared without spin–orbit coupling, which is strong on Ru and Os, and can change which is lowest.", "r²SCAN can give a metal moments that are too large, or that the real one lacks, and can choose the wrong order."], "caution": "Some of these results are doubtful; see the notes after them.", "values": {"magnetic_order": "antiferromagnetic", "kind_of_order_is_decided_in_this_method": true, "net_moment_μB_per_formula_unit": 0.0, "site_moments_μB": {"Ru2": [0.67, -0.67], "Os": [1.01, -1.01], "O1": [0.07, -0.07], "O2": [0.06, -0.06]}, "with_spin_orbit": {"sizes_of_spin_moments_μB": {"Ru": {"from": 0.0, "to": 0.66}, "Os": 0.95}}, "without_it_on_the_same_k_points": {"sizes_of_spin_moments_μB": {"Ru": {"from": 0.0, "to": 0.67}, "Os": 1.01}}, "list_of_orders": [{"order": "the ground state's order (spins opposed in all of the Os–Ru2 pairs at 4.00 Å and all of the Ru2–Ru2 pairs at 5.02 Å)", "energy_meV_per_magnetic_atom": -19.1}, {"order": "Os opposed to Ru (spins opposed in none of the Ru1–Ru2 pairs at 2.51 Å, all of the Os–Ru2 pairs at 4.00 Å and none of the Ru2–Ru2 pairs at 5.02 Å)", "energy_meV_per_magnetic_atom": 0}, {"order": "spins opposed in half of the Os–Ru2 pairs at 4.00 Å and all of the Ru2–Ru2 pairs at 5.02 Å", "energy_meV_per_magnetic_atom": 2.0}]}, "structure": {"cell": {"a": 5.743, "c": 28.496}, "sites": [["Ba", "6c", 0, 0, 0.2132], ["Ba", "6c", 0, 0, 0.3719], ["Ru", "3a", 0, 0, 0], ["Ru", "6c", 0, 0, 0.0885], ["Os", "3b", 0, 0, 0.5], ["O", "18h", 0.1565, 0.8435, 0.9548], ["O", "18h", 0.1611, 0.8389, 0.539]], "relaxed_in": "r²SCAN", "starting_structure": "a guess, made by putting other elements into another crystal's structure, and relaxing or resizing it with learned potentials"}, "ground_state": {"method": "r²SCAN", "program": "dft", "energy_above_hull_meV_per_atom": 0}, "notes_on_the_results": {"notes": ["By their coarse meshes of k-points, the list's energies can be several meV off.", "Spins are opposed in all of the Os–Ru2 pairs at 3.99 Å and in all of the Ru2–Ru2 pairs at 5.04 Å. The spins form alternating (001) layers, 2.2 to 5.0 Å apart. The pairs that O bridges at over 140° are Os–O–Ru at 3.99 Å (178°), all opposed.", "This is the lowest state found from 18 collinear starts. The list's distances and energies, per magnetic atom, are from rougher runs with fewer k-points, on the structure relaxed from parallel spins. With the two compared states relaxed and with the full k-points, this state lies 22 meV per magnetic atom below the state that parallel spins led to. Some spins of a parallel start turned over by themselves, so there is no relaxed parallel state to compare with. The list leaves out further states, from +9.0 up. The atoms that count as magnetic here are 2/3 of the Ru and all of the Os."]}}